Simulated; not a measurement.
{"series": "Co clusters on Mo(110)", "what_changes": "the number of atoms", "about": "These values are gathered from the members' own records, and the series may have further members that aren't given here. A pair of members is compared in the methods that have both. The methods disagree on it if two put it in opposite orders, each by more than any stated margin, and it's otherwise too close to tell if one is within that margin. Signs are counted likewise. A percentage is null where the mean size is within the margin. Agreement between methods doesn't show that they're right.", "quantities": [{"quantity": "binding of the last atom, against a lone adatom, in eV", "methods_and_checks": ["Slab DFT in our DFT code, on the lowest flat and heaped clusters that a search with learned potentials and DFT found. Each semilocal method relaxed those, and any hybrid's or VASP's values are single points. A positive binding is a gain. One that breaks or much stretches a bond of the slab counts as reacted, and is used only where no other was found, or where most clusters react. A cluster is heaped if an atom sits on top of others, or stands over 1.2 Å above one and clearly further from the slab, so an upright one counts. Any other is called flat, and can be tilted, puckered or even three-dimensional. Either may be a saddle. This method missed our own marks against measurements. In r²SCAN+rVV10, dimers' binding on metals had a median error of 47% (0.09 eV; always guessing the measured median gives 34%), too strong in 6 of 14, with the right sign in 10 of 11 changes over 0.1 eV. Lone atoms' binding, nearly all on metals, had a median error of 26% (0.53 eV; always guessing the measured median gives 15%), too strong in 21 of 26, with the right sign in 48 of 62 changes over 0.1 eV. Whether the flat cluster of six is the lower gave the observed wetting in 50 of 59 pairs, and wrongly said 'wets' in 9 and 'does not wet' in 0, while guessing that metals alone are wetted gets 50. No nitride, silica or passivated face was among these. The search can miss a form's lowest cluster, and the slab, its mesh or a sheet's cell can be too small. A search of twice the effort from another seed, on 25 random pairs whose surface mostly stays intact, ended over 0.1 eV lower for 8 of 129 structures and as much higher for 1 (by at most 1.2 eV, or 11% of that one's binding against free atoms). It found 6 forms that the first hadn't, and missed 3. With a denser mesh (and a metal one layer thicker) or a wider sheet, the binding per atom of 12 clusters of four against free atoms moved by at most 0.09 eV (2%). Heaped less flat moved by at most 0.11 eV (10% of its mean size), but for one case whose new search missed the lowest heap, by 2.0 eV."], "members": [{"member": "2 atoms", "r²SCAN+rVV10": 0.27, "RPBE": 0.16}, {"member": "3 atoms", "r²SCAN+rVV10": 0.32, "RPBE": 0.06}, {"member": "4 atoms", "r²SCAN+rVV10": 0.54, "RPBE": 0.3}, {"member": "5 atoms", "r²SCAN+rVV10": 0.39, "RPBE": 0.18}, {"member": "6 atoms", "note": "Its own record lists doubts.", "r²SCAN+rVV10": 0.61, "RPBE": 0.33}], "agreement": {"margin": 0.05, "RPBE against r²SCAN+rVV10": {"on_each_member's_sign": {"agree": 5, "disagree": 0}, "on_each_pair's_order": {"agree": 7, "disagree": 0, "too_close_to_tell": 3}, "mean_difference": -0.22, "mean_absolute_difference_as_percent_of_the_mean_size": 51.6, "mean_absolute_difference_in_changes_between_members_as_percent_of_their_mean_size": 43.3}}}, {"quantity": "energy per atom over the bulk metal, in eV", "methods_and_checks": ["Slab DFT in our DFT code, on the lowest flat and heaped clusters that a search with learned potentials and DFT found. Each semilocal method relaxed those, and any hybrid's or VASP's values are single points. A positive binding is a gain. One that breaks or much stretches a bond of the slab counts as reacted, and is used only where no other was found, or where most clusters react. A cluster is heaped if an atom sits on top of others, or stands over 1.2 Å above one and clearly further from the slab, so an upright one counts. Any other is called flat, and can be tilted, puckered or even three-dimensional. Either may be a saddle. This method missed our own marks against measurements. In r²SCAN+rVV10, dimers' binding on metals had a median error of 47% (0.09 eV; always guessing the measured median gives 34%), too strong in 6 of 14, with the right sign in 10 of 11 changes over 0.1 eV. Lone atoms' binding, nearly all on metals, had a median error of 26% (0.53 eV; always guessing the measured median gives 15%), too strong in 21 of 26, with the right sign in 48 of 62 changes over 0.1 eV. Whether the flat cluster of six is the lower gave the observed wetting in 50 of 59 pairs, and wrongly said 'wets' in 9 and 'does not wet' in 0, while guessing that metals alone are wetted gets 50. No nitride, silica or passivated face was among these. The search can miss a form's lowest cluster, and the slab, its mesh or a sheet's cell can be too small. A search of twice the effort from another seed, on 25 random pairs whose surface mostly stays intact, ended over 0.1 eV lower for 8 of 129 structures and as much higher for 1 (by at most 1.2 eV, or 11% of that one's binding against free atoms). It found 6 forms that the first hadn't, and missed 3. With a denser mesh (and a metal one layer thicker) or a wider sheet, the binding per atom of 12 clusters of four against free atoms moved by at most 0.09 eV (2%). Heaped less flat moved by at most 0.11 eV (10% of its mean size), but for one case whose new search missed the lowest heap, by 2.0 eV."], "members": [{"member": "2 atoms", "r²SCAN+rVV10": 0.53, "RPBE": 0.32}, {"member": "3 atoms", "r²SCAN+rVV10": 0.47, "RPBE": 0.33}, {"member": "4 atoms", "r²SCAN+rVV10": 0.38, "RPBE": 0.27}, {"member": "5 atoms", "r²SCAN+rVV10": 0.36, "RPBE": 0.26}, {"member": "6 atoms", "note": "Its own record lists doubts.", "r²SCAN+rVV10": 0.31, "RPBE": 0.23}], "agreement": {"margin": 0.04, "RPBE against r²SCAN+rVV10": {"on_each_member's_sign": {"agree": 5, "disagree": 0}, "on_each_pair's_order": {"agree": 6, "disagree": 0, "too_close_to_tell": 4}, "mean_difference": -0.128, "mean_absolute_difference_as_percent_of_the_mean_size": 31.2, "mean_absolute_difference_in_changes_between_members_as_percent_of_their_mean_size": 54.5}}}, {"quantity": "heaped less flat, for the whole cluster (positive if flat is lower), in eV", "methods_and_checks": ["Slab DFT in our DFT code, on the lowest flat and heaped clusters that a search with learned potentials and DFT found. Each semilocal method relaxed those, and any hybrid's or VASP's values are single points. A positive binding is a gain. One that breaks or much stretches a bond of the slab counts as reacted, and is used only where no other was found, or where most clusters react. A cluster is heaped if an atom sits on top of others, or stands over 1.2 Å above one and clearly further from the slab, so an upright one counts. Any other is called flat, and can be tilted, puckered or even three-dimensional. Either may be a saddle. This method missed our own marks against measurements. In r²SCAN+rVV10, dimers' binding on metals had a median error of 47% (0.09 eV; always guessing the measured median gives 34%), too strong in 6 of 14, with the right sign in 10 of 11 changes over 0.1 eV. Lone atoms' binding, nearly all on metals, had a median error of 26% (0.53 eV; always guessing the measured median gives 15%), too strong in 21 of 26, with the right sign in 48 of 62 changes over 0.1 eV. Whether the flat cluster of six is the lower gave the observed wetting in 50 of 59 pairs, and wrongly said 'wets' in 9 and 'does not wet' in 0, while guessing that metals alone are wetted gets 50. No nitride, silica or passivated face was among these. The search can miss a form's lowest cluster, and the slab, its mesh or a sheet's cell can be too small. A search of twice the effort from another seed, on 25 random pairs whose surface mostly stays intact, ended over 0.1 eV lower for 8 of 129 structures and as much higher for 1 (by at most 1.2 eV, or 11% of that one's binding against free atoms). It found 6 forms that the first hadn't, and missed 3. With a denser mesh (and a metal one layer thicker) or a wider sheet, the binding per atom of 12 clusters of four against free atoms moved by at most 0.09 eV (2%). Heaped less flat moved by at most 0.11 eV (10% of its mean size), but for one case whose new search missed the lowest heap, by 2.0 eV."], "members": [{"member": "5 atoms", "r²SCAN+rVV10": 0.8, "RPBE": 0.61}, {"member": "6 atoms", "note": "Its own record lists doubts.", "r²SCAN+rVV10": 1.04, "RPBE": 0.71}], "agreement": {"margin": 0.05, "RPBE against r²SCAN+rVV10": {"on_each_member's_sign": {"agree": 2, "disagree": 0}, "on_each_pair's_order": {"agree": 1, "disagree": 0}, "mean_difference": -0.26, "mean_absolute_difference_as_percent_of_the_mean_size": 28.3, "mean_absolute_difference_in_changes_between_members_as_percent_of_their_mean_size": 58.3}}}]}